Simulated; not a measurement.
{"formula": "CaCm(PO4)2", "space_group": "P-1", "property": "band gap", "method": {"name": "HSE06, without phonons or spin–orbit coupling", "program": "dft"}, "notes": ["HSE06 exaggerates a metal's splitting of the spins, and can make a half-metal of one that really has no such gap, or no moments.", "The calculation keeps the crystal's symmetry, so it could miss a gap that needs orbitals or charges to order, or atoms to pair.", "The remaining notes are on the crystal's structure and ground state.", "Nearly all the compounds of Cm from which the hull is built are copies of like elements' compounds, so a missing competing phase is likelier than usual.", "A partly filled 5f shell has several states in r²SCAN, and a calculation can end in one that is up to 0.1 eV per atom above the lowest, with another gap and another ranking of the magnetic orders.", "The ground state's moments on curium are the spins alone, without the orbital moments that spin–orbit coupling brings. The real moments on curium, and their order, may be quite different, or they may vanish.", "r²SCAN can choose the wrong magnetic order in a metal."], "caution": "Some of these results are doubtful; see the notes after them.", "values": {"band_gap_eV": 0.0, "gap_of_one_spin_eV": 6.72}, "structure": {"cell": {"a": 6.385, "b": 6.643, "c": 6.898, "alpha": 88.9, "beta": 88.74, "gamma": 76.45}, "sites": [["Ca", "2i", 0.0887, 0.2218, 0.1482], ["Cm", "2i", 0.3913, 0.2748, 0.6645], ["P", "2i", 0.1157, 0.6964, 0.3403], ["P", "2i", 0.3916, 0.8012, 0.8347], ["O", "2i", -0.0054, 0.3872, 0.8256], ["O", "2i", 0.0607, 0.2434, 0.5019], ["O", "2i", 0.2014, 0.9811, 0.8866], ["O", "2i", 0.22, 0.8751, 0.2804], ["O", "2i", 0.2946, 0.6165, 0.7969], ["O", "2i", 0.3148, 0.532, 0.4088], ["O", "2i", 0.4359, 0.25, 0.0091], ["O", "2i", 0.5019, 0.1231, 0.3477]], "relaxed_in": "r²SCAN", "starting_structure": "a guess, made by putting other elements into another crystal's structure, with its cell estimated from like compounds, by learned potentials and a fit to DFT's volumes"}, "ground_state": {"method": "r²SCAN", "program": "dft", "energy_above_hull_meV_per_atom": 80, "band_gap_eV": 0.0, "band_gap_with_spin_orbit_eV": 0.0, "magnetic_order": "ferromagnetic"}, "notes_on_the_results": {"notes": ["It is a half-metal in HSE06: the minority spin has a gap of 6.72 eV, with the Fermi level about 0.5 eV above the gap's lower edge.", "In r²SCAN it is a half-metal too.", "The remaining notes are on the crystal's structure and ground state.", "The ground state's Fermi level lies about 0.2 eV below a gap of about 3.7 eV, with 2 holes between them for every 24 atoms. r²SCAN puts the filled 5f levels of curium too high and the empty ones too low, which can close a gap, and then makes its magnetic order unreliable. Such salts are usually insulators, so the real crystal may well have a gap."], "on_the_method": {"known_error": "In our tests HSE06 and r²SCAN disagreed on which magnets are half-metals, as on Co₂MnSi and Co₂FeSi, and we have no test of one spin's gap against measurement."}}, "run_times": {"this_property": ["HSE06 single point with band energies, 2 runs (24 atoms, 60 k-points, bands at 15 k-points, spin-polarised): 20 to 35 min each on 32 vCPUs (Intel Xeon).", "PBEsol+U single point, 3 runs (24 atoms, 12 k-points, spin-polarised): 28 to 30 s each on 4 vCPUs (Intel Xeon), summing to 86 s.", "PBEsol+U search for the lowest filling of the orbitals (24 atoms, 12 k-points, spin-polarised, light settings): 18 s on 4 vCPUs (Intel Xeon).", "Together these used 29 vCPU-hours."]}}